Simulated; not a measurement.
{"series": "Co clusters on α-cristobalite SiO₂(101) with 4.9 Si–H per nm²", "what_changes": "the number of atoms", "about": "These values are gathered from the members' own records, and the series may have further members that aren't given here. A pair of members is compared in the methods that have both. The methods disagree on it if two put it in opposite orders, each by more than any stated margin, and it's otherwise too close to tell if one is within that margin. Signs are counted likewise. A percentage is null where the mean size is within the margin. Agreement between methods doesn't show that they're right.", "quantities": [{"quantity": "heaped less flat, for the whole cluster (positive if flat is lower), in eV", "methods_and_checks": ["Slab DFT in our DFT code, on the lowest flat and heaped clusters that a search with learned potentials and DFT found. Each semilocal method relaxed those, and any hybrid's or VASP's values are single points. A positive binding is a gain. One that breaks or much stretches a bond of the slab counts as reacted, and is used only where no other was found, or where most clusters react. A cluster is heaped if an atom sits on top of others, or stands over 1.2 Å above one and clearly further from the slab, so an upright one counts. Any other is called flat, and can be tilted, puckered or even three-dimensional. Either may be a saddle. This method missed our own marks against measurements. In r²SCAN+rVV10, dimers' binding on metals had a median error of 47% (0.09 eV; always guessing the measured median gives 34%), too strong in 6 of 14, with the right sign in 10 of 11 changes over 0.1 eV. Lone atoms' binding, nearly all on metals, had a median error of 26% (0.53 eV; always guessing the measured median gives 15%), too strong in 21 of 26, with the right sign in 48 of 62 changes over 0.1 eV. Whether the flat cluster of six is the lower gave the observed wetting in 50 of 59 pairs, and wrongly said 'wets' in 9 and 'does not wet' in 0, while guessing that metals alone are wetted gets 50. No nitride, silica or passivated face was among these. The search can miss a form's lowest cluster, and the slab, its mesh or a sheet's cell can be too small. A search of twice the effort from another seed, on 25 random pairs whose surface mostly stays intact, ended over 0.1 eV lower for 8 of 129 structures and as much higher for 1 (by at most 1.2 eV, or 11% of that one's binding against free atoms). It found 6 forms that the first hadn't, and missed 3. With a denser mesh (and a metal one layer thicker) or a wider sheet, the binding per atom of 12 clusters of four against free atoms moved by at most 0.09 eV (2%). Heaped less flat moved by at most 0.11 eV (10% of its mean size), but for one case whose new search missed the lowest heap, by 2.0 eV."], "members": [{"member": "2 atoms", "note": "A reacted structure lies 0.4 eV lower in r²SCAN+rVV10. Its own record lists doubts.", "r²SCAN+rVV10": 0.13, "HSE06+D3(BJ)": 0.16}, {"member": "3 atoms", "note": "A reacted structure lies 0.9 eV lower in r²SCAN+rVV10. Its own record lists doubts.", "r²SCAN+rVV10": 0.82}]}, {"quantity": "binding of the last atom, against a lone adatom, in eV", "methods_and_checks": ["Slab DFT in our DFT code, on the lowest flat and heaped clusters that a search with learned potentials and DFT found. Each semilocal method relaxed those, and any hybrid's or VASP's values are single points. A positive binding is a gain. One that breaks or much stretches a bond of the slab counts as reacted, and is used only where no other was found, or where most clusters react. A cluster is heaped if an atom sits on top of others, or stands over 1.2 Å above one and clearly further from the slab, so an upright one counts. Any other is called flat, and can be tilted, puckered or even three-dimensional. Either may be a saddle. This method missed our own marks against measurements. In r²SCAN+rVV10, dimers' binding on metals had a median error of 47% (0.09 eV; always guessing the measured median gives 34%), too strong in 6 of 14, with the right sign in 10 of 11 changes over 0.1 eV. Lone atoms' binding, nearly all on metals, had a median error of 26% (0.53 eV; always guessing the measured median gives 15%), too strong in 21 of 26, with the right sign in 48 of 62 changes over 0.1 eV. Whether the flat cluster of six is the lower gave the observed wetting in 50 of 59 pairs, and wrongly said 'wets' in 9 and 'does not wet' in 0, while guessing that metals alone are wetted gets 50. No nitride, silica or passivated face was among these. The search can miss a form's lowest cluster, and the slab, its mesh or a sheet's cell can be too small. A search of twice the effort from another seed, on 25 random pairs whose surface mostly stays intact, ended over 0.1 eV lower for 8 of 129 structures and as much higher for 1 (by at most 1.2 eV, or 11% of that one's binding against free atoms). It found 6 forms that the first hadn't, and missed 3. With a denser mesh (and a metal one layer thicker) or a wider sheet, the binding per atom of 12 clusters of four against free atoms moved by at most 0.09 eV (2%). Heaped less flat moved by at most 0.11 eV (10% of its mean size), but for one case whose new search missed the lowest heap, by 2.0 eV."], "members": [{"member": "2 atoms", "note": "A reacted structure lies 0.4 eV lower in r²SCAN+rVV10. Its own record lists doubts.", "r²SCAN+rVV10": 2.32, "PBEsol": 3.46, "rev-vdW-DF2": 3.1, "HSE06+D3(BJ)": 1.86}, {"member": "3 atoms", "note": "A reacted structure lies 0.9 eV lower in r²SCAN+rVV10. Its own record lists doubts.", "r²SCAN+rVV10": 2.5, "PBEsol": 3.98, "rev-vdW-DF2": 3.3}, {"member": "4 atoms", "note": "A reacted structure lies 0.8 eV lower in r²SCAN+rVV10. Its own record lists doubts.", "r²SCAN+rVV10": 2.95}, {"member": "5 atoms", "note": "A reacted structure lies 2.5 eV lower in r²SCAN+rVV10. Its own record lists doubts.", "r²SCAN+rVV10": 1.59}, {"member": "6 atoms", "note": "A reacted structure lies 1.1 eV lower in r²SCAN+rVV10. Its own record lists doubts.", "r²SCAN+rVV10": 3.94}], "agreement": {"margin": 0.05, "all methods": {"on_each_member's_sign": {"agree": 2, "disagree": 0}, "on_each_pair's_order": {"agree": 1, "disagree": 0}}, "PBEsol against r²SCAN+rVV10": {"on_each_member's_sign": {"agree": 2, "disagree": 0}, "on_each_pair's_order": {"agree": 1, "disagree": 0}, "mean_difference": 1.31, "mean_absolute_difference_as_percent_of_the_mean_size": 54.4, "mean_absolute_difference_in_changes_between_members_as_percent_of_their_mean_size": 188.9}, "rev-vdW-DF2 against r²SCAN+rVV10": {"on_each_member's_sign": {"agree": 2, "disagree": 0}, "on_each_pair's_order": {"agree": 1, "disagree": 0}, "mean_difference": 0.79, "mean_absolute_difference_as_percent_of_the_mean_size": 32.8, "mean_absolute_difference_in_changes_between_members_as_percent_of_their_mean_size": 11.1}}}, {"quantity": "energy per atom over the bulk metal, in eV", "methods_and_checks": ["Slab DFT in our DFT code, on the lowest flat and heaped clusters that a search with learned potentials and DFT found. Each semilocal method relaxed those, and any hybrid's or VASP's values are single points. A positive binding is a gain. One that breaks or much stretches a bond of the slab counts as reacted, and is used only where no other was found, or where most clusters react. A cluster is heaped if an atom sits on top of others, or stands over 1.2 Å above one and clearly further from the slab, so an upright one counts. Any other is called flat, and can be tilted, puckered or even three-dimensional. Either may be a saddle. This method missed our own marks against measurements. In r²SCAN+rVV10, dimers' binding on metals had a median error of 47% (0.09 eV; always guessing the measured median gives 34%), too strong in 6 of 14, with the right sign in 10 of 11 changes over 0.1 eV. Lone atoms' binding, nearly all on metals, had a median error of 26% (0.53 eV; always guessing the measured median gives 15%), too strong in 21 of 26, with the right sign in 48 of 62 changes over 0.1 eV. Whether the flat cluster of six is the lower gave the observed wetting in 50 of 59 pairs, and wrongly said 'wets' in 9 and 'does not wet' in 0, while guessing that metals alone are wetted gets 50. No nitride, silica or passivated face was among these. The search can miss a form's lowest cluster, and the slab, its mesh or a sheet's cell can be too small. A search of twice the effort from another seed, on 25 random pairs whose surface mostly stays intact, ended over 0.1 eV lower for 8 of 129 structures and as much higher for 1 (by at most 1.2 eV, or 11% of that one's binding against free atoms). It found 6 forms that the first hadn't, and missed 3. With a denser mesh (and a metal one layer thicker) or a wider sheet, the binding per atom of 12 clusters of four against free atoms moved by at most 0.09 eV (2%). Heaped less flat moved by at most 0.11 eV (10% of its mean size), but for one case whose new search missed the lowest heap, by 2.0 eV."], "members": [{"member": "2 atoms", "note": "A reacted structure lies 0.4 eV lower in r²SCAN+rVV10. Its own record lists doubts.", "r²SCAN+rVV10": 3.3, "PBEsol": 3.67, "rev-vdW-DF2": 3.42}, {"member": "3 atoms", "note": "A reacted structure lies 0.9 eV lower in r²SCAN+rVV10. Its own record lists doubts.", "r²SCAN+rVV10": 2.85, "PBEsol": 2.92, "rev-vdW-DF2": 2.84}, {"member": "4 atoms", "note": "A reacted structure lies 0.8 eV lower in r²SCAN+rVV10. Its own record lists doubts.", "r²SCAN+rVV10": 2.51}, {"member": "5 atoms", "note": "A reacted structure lies 2.5 eV lower in r²SCAN+rVV10. Its own record lists doubts.", "r²SCAN+rVV10": 2.58, "PBEsol": 2.56, "rev-vdW-DF2": 2.51}, {"member": "6 atoms", "note": "A reacted structure lies 1.1 eV lower in r²SCAN+rVV10. Its own record lists doubts.", "r²SCAN+rVV10": 2.24}], "agreement": {"margin": 0.04, "all methods": {"on_each_member's_sign": {"agree": 3, "disagree": 0}, "on_each_pair's_order": {"agree": 3, "disagree": 0}}, "PBEsol against r²SCAN+rVV10": {"on_each_member's_sign": {"agree": 3, "disagree": 0}, "on_each_pair's_order": {"agree": 3, "disagree": 0}, "mean_difference": 0.14, "mean_absolute_difference_as_percent_of_the_mean_size": 5.3, "mean_absolute_difference_in_changes_between_members_as_percent_of_their_mean_size": 54.2}, "rev-vdW-DF2 against r²SCAN+rVV10": {"on_each_member's_sign": {"agree": 3, "disagree": 0}, "on_each_pair's_order": {"agree": 3, "disagree": 0}, "mean_difference": 0.0133, "mean_absolute_difference_as_percent_of_the_mean_size": 2.3, "mean_absolute_difference_in_changes_between_members_as_percent_of_their_mean_size": 26.4}}}]}